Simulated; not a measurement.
{"series": "N replaced by 3 F, on AlN(10-10), with one F on each top Al and one H on each top N", "what_changes": "the coverage", "about": "These values are gathered from the members' own records, and the series may have further members that aren't given here. A pair of members is compared in the methods that have both. The methods disagree on it if two put it in opposite orders, each by more than any stated margin, and it's otherwise too close to tell if one is within that margin. Signs are counted likewise. A percentage is null where the mean size is within the margin. Agreement between methods doesn't show that they're right.", "quantities": [{"quantity": "the mean energy of N(surface) + 3 HF(g) → 3 F(surface) + NH₃(g), in eV", "methods_and_checks": ["r²SCAN+rVV10, on the lowest structures that a search on learned potentials and DFT's relaxations found. A mean or a change counts from the starting surface. RPBE, rev-vdW-DF2 and HSE06 are single points on the r²SCAN+rVV10 structures and lattice, and of those only rev-vdW-DF2 has dispersion. The cell keeps the untreated lattice, so a modified layer can be strained. Energies have no zero-point, thermal or spin–orbit terms, and none is a barrier. These values haven't been checked against measurements."], "members": [{"member": "1.1 per nm², or 1/6 for each (1×1) cell of the unreconstructed face", "note": "Back bonds broken in the cell, besides those of the atoms that were exchanged: 2. Added atoms that lie beneath a neighbour: 1. Atoms other than H, N, O, S and halogens that lie over 1.2 Å from the starting places that they best match: 1 Al (up to 4.0 Å; 1 lifted by over 1.5 Å, and at most 2.7).", "r²SCAN+rVV10": -2.36, "RPBE": -1.83, "rev-vdW-DF2": -2.07, "HSE06": -1.97}, {"member": "2.2 per nm², or 1/3 for each (1×1) cell of the unreconstructed face", "note": "Back bonds broken in the cell, besides those of the atoms that were exchanged: 2. Added atoms that lie beneath a neighbour: 1. Atoms other than H, N, O, S and halogens that lie over 1.2 Å from the starting places that they best match: 2 Al (up to 5.0 Å; 2 lifted by over 1.5 Å, and at most 2.5).", "r²SCAN+rVV10": -3.1, "RPBE": -2.19, "rev-vdW-DF2": -2.68, "HSE06": -2.55}, {"member": "3.2 per nm², or 1/2 for each (1×1) cell of the unreconstructed face", "note": "Back bonds broken in the cell, besides those of the atoms that were exchanged: 2. Added atoms that lie beneath a neighbour: 3. Atoms other than H, N, O, S and halogens that lie over 1.2 Å from the starting places that they best match: 2 Al (up to 3.9 Å; 2 lifted by over 1.5 Å, and at most 2.5).", "r²SCAN+rVV10": -3.26, "RPBE": -2.32, "rev-vdW-DF2": -2.84, "HSE06": -2.71}, {"member": "4.3 per nm², or 2/3 for each (1×1) cell of the unreconstructed face", "note": "Back bonds broken in the cell, besides those of the atoms that were exchanged: 4. Added atoms that lie beneath a neighbour: 3. Atoms other than H, N, O, S and halogens that lie over 1.2 Å from the starting places that they best match: 3 Al (up to 4.5 Å; 3 lifted by over 1.5 Å, and at most 2.6).", "r²SCAN+rVV10": -3.37, "RPBE": -2.45, "rev-vdW-DF2": -2.95, "HSE06": -2.83}, {"member": "6.5 per nm², or 1 for each (1×1) cell of the unreconstructed face", "note": "Back bonds broken in the cell, besides those of the atoms that were exchanged: 4 (1 of them to the starting surface's bridging OH, NHₓ or F). Added atoms that lie beneath a neighbour: 3. Atoms other than H, N, O, S and halogens that lie over 1.2 Å from the starting places that they best match: 4 Al (up to 4.8 Å; 4 lifted by over 1.5 Å, and at most 3.5). New bonds among the surface's own atoms: 1 Al–N.", "r²SCAN+rVV10": -3.5, "RPBE": -2.36, "rev-vdW-DF2": -3.0, "HSE06": -2.91}], "agreement": {"margin": 0.03, "all methods": {"on_each_member's_sign": {"agree": 5, "disagree": 0}, "on_each_pair's_order": {"agree": 9, "disagree": 1}}, "RPBE against r²SCAN+rVV10": {"on_each_member's_sign": {"agree": 5, "disagree": 0}, "on_each_pair's_order": {"agree": 9, "disagree": 1}, "mean_difference": 0.888, "mean_absolute_difference_as_percent_of_the_mean_size": 28.5, "mean_absolute_difference_in_changes_between_members_as_percent_of_their_mean_size": 49.0}, "rev-vdW-DF2 against r²SCAN+rVV10": {"on_each_member's_sign": {"agree": 5, "disagree": 0}, "on_each_pair's_order": {"agree": 10, "disagree": 0}, "mean_difference": 0.41, "mean_absolute_difference_as_percent_of_the_mean_size": 13.1, "mean_absolute_difference_in_changes_between_members_as_percent_of_their_mean_size": 16.5}, "HSE06 against r²SCAN+rVV10": {"on_each_member's_sign": {"agree": 5, "disagree": 0}, "on_each_pair's_order": {"agree": 10, "disagree": 0}, "mean_difference": 0.524, "mean_absolute_difference_as_percent_of_the_mean_size": 16.8, "mean_absolute_difference_in_changes_between_members_as_percent_of_their_mean_size": 16.1}}}, {"quantity": "the rise of the vacuum level over the slab's inside, in eV", "methods_and_checks": ["r²SCAN+rVV10, on the lowest structures that a search on learned potentials and DFT's relaxations found. A mean or a change counts from the starting surface. RPBE, rev-vdW-DF2 and HSE06 are single points on the r²SCAN+rVV10 structures and lattice, and of those only rev-vdW-DF2 has dispersion. The cell keeps the untreated lattice, so a modified layer can be strained. Energies have no zero-point, thermal or spin–orbit terms, and none is a barrier. These values haven't been checked against measurements. A rebuilt layer's shift of levels depends on the structure that its search ended in, which all the methods share. In 76 such layers a second search moved it by a mean 22% (0.24 eV) in r²SCAN+rVV10, and by up to 2 eV, with a change of sign. It moved 78 plain overlayers' shifts by a mean 4%, and seven of those by 0.05 to 0.5 eV."], "members": [{"member": "1.1 per nm², or 1/6 for each (1×1) cell of the unreconstructed face", "r²SCAN+rVV10": 0.28, "RPBE": 0.29, "rev-vdW-DF2": 0.29, "HSE06": 0.28}, {"member": "2.2 per nm², or 1/3 for each (1×1) cell of the unreconstructed face", "r²SCAN+rVV10": 0.26, "RPBE": 0.26, "rev-vdW-DF2": 0.27, "HSE06": 0.29}, {"member": "3.2 per nm², or 1/2 for each (1×1) cell of the unreconstructed face", "r²SCAN+rVV10": 0.94, "RPBE": 0.93, "rev-vdW-DF2": 0.92, "HSE06": 0.97}, {"member": "4.3 per nm², or 2/3 for each (1×1) cell of the unreconstructed face", "r²SCAN+rVV10": 0.25, "RPBE": 0.26, "rev-vdW-DF2": 0.27, "HSE06": 0.27}, {"member": "6.5 per nm², or 1 for each (1×1) cell of the unreconstructed face", "r²SCAN+rVV10": 0.43, "RPBE": 0.42, "rev-vdW-DF2": 0.43, "HSE06": 0.46}], "agreement": {"margin": 0.03, "all methods": {"on_each_member's_sign": {"agree": 5, "disagree": 0}, "on_each_pair's_order": {"agree": 7, "disagree": 0, "too_close_to_tell": 3}}, "RPBE against r²SCAN+rVV10": {"on_each_member's_sign": {"agree": 5, "disagree": 0}, "on_each_pair's_order": {"agree": 7, "disagree": 0, "too_close_to_tell": 3}, "mean_difference": 0.0, "mean_absolute_difference_as_percent_of_the_mean_size": 1.9, "mean_absolute_difference_in_changes_between_members_as_percent_of_their_mean_size": 3.9}, "rev-vdW-DF2 against r²SCAN+rVV10": {"on_each_member's_sign": {"agree": 5, "disagree": 0}, "on_each_pair's_order": {"agree": 7, "disagree": 0, "too_close_to_tell": 3}, "mean_difference": 0.004, "mean_absolute_difference_as_percent_of_the_mean_size": 2.8, "mean_absolute_difference_in_changes_between_members_as_percent_of_their_mean_size": 5.8}, "HSE06 against r²SCAN+rVV10": {"on_each_member's_sign": {"agree": 5, "disagree": 0}, "on_each_pair's_order": {"agree": 7, "disagree": 0, "too_close_to_tell": 3}, "mean_difference": 0.022, "mean_absolute_difference_as_percent_of_the_mean_size": 5.1, "mean_absolute_difference_in_changes_between_members_as_percent_of_their_mean_size": 4.5}}}, {"quantity": "the energy to take off AlF₃(g), in eV", "methods_and_checks": ["r²SCAN+rVV10. Each value is one local removal from the lowest structure that a search found, with ligands from within 5 Å. What stays behind was only relaxed, so a value is an upper bound, and can jump by several eV between members with the atom that was within reach and how well its hole heals. All the methods share those structures, so their agreement doesn't make such a jump a trend in etching. None has been checked against a measurement. RPBE, rev-vdW-DF2 and HSE06 are single points on the r²SCAN+rVV10 structures and lattice, and of those only rev-vdW-DF2 has dispersion. The cell keeps the untreated lattice, so a modified layer can be strained. Energies have no zero-point, thermal or spin–orbit terms, and none is a barrier."], "members": [{"member": "1.1 per nm², or 1/6 for each (1×1) cell of the unreconstructed face", "note": "Bonds cut: 1 Al–F. It had 3 of its 3 ligands already.", "r²SCAN+rVV10": 1.92, "RPBE": 0.83, "rev-vdW-DF2": 1.58, "HSE06": 1.4}, {"member": "2.2 per nm², or 1/3 for each (1×1) cell of the unreconstructed face", "note": "Bonds cut: 6 Al–F. It had 3 of its 3 ligands, but by the net change it left 1 of those behind, and took 1 from other atoms. With the rest in its lowest known form it would be 2.65 eV in r²SCAN+rVV10.", "r²SCAN+rVV10": 2.88, "RPBE": 1.3, "rev-vdW-DF2": 2.33, "HSE06": 2.16}, {"member": "3.2 per nm², or 1/2 for each (1×1) cell of the unreconstructed face", "note": "Bonds cut: 1 Al–F. It had 3 of its 3 ligands already.", "r²SCAN+rVV10": 2.5, "RPBE": 1.05, "rev-vdW-DF2": 2.0, "HSE06": 1.86}, {"member": "4.3 per nm², or 2/3 for each (1×1) cell of the unreconstructed face", "note": "Bonds cut: 2 Al–F. It had 3 of its 3 ligands already.", "r²SCAN+rVV10": 3.03, "RPBE": 1.79, "rev-vdW-DF2": 2.61, "HSE06": 2.44}, {"member": "6.5 per nm², or 1 for each (1×1) cell of the unreconstructed face", "note": "Bonds cut: 6 Al–F. It had 3 of its 3 ligands, but by the net change it left 1 of those behind, and took 1 from other atoms.", "r²SCAN+rVV10": 3.19, "RPBE": 1.18, "rev-vdW-DF2": 2.4, "HSE06": 2.41}], "agreement": {"margin": 0.03, "all methods": {"on_each_member's_sign": {"agree": 5, "disagree": 0}, "on_each_pair's_order": {"agree": 8, "disagree": 2}}, "RPBE against r²SCAN+rVV10": {"on_each_member's_sign": {"agree": 5, "disagree": 0}, "on_each_pair's_order": {"agree": 8, "disagree": 2}, "mean_difference": -1.47, "mean_absolute_difference_as_percent_of_the_mean_size": 54.5, "mean_absolute_difference_in_changes_between_members_as_percent_of_their_mean_size": 71.0}, "rev-vdW-DF2 against r²SCAN+rVV10": {"on_each_member's_sign": {"agree": 5, "disagree": 0}, "on_each_pair's_order": {"agree": 9, "disagree": 1}, "mean_difference": -0.52, "mean_absolute_difference_as_percent_of_the_mean_size": 19.2, "mean_absolute_difference_in_changes_between_members_as_percent_of_their_mean_size": 33.6}, "HSE06 against r²SCAN+rVV10": {"on_each_member's_sign": {"agree": 5, "disagree": 0}, "on_each_pair's_order": {"agree": 9, "disagree": 0, "too_close_to_tell": 1}, "mean_difference": -0.65, "mean_absolute_difference_as_percent_of_the_mean_size": 24.0, "mean_absolute_difference_in_changes_between_members_as_percent_of_their_mean_size": 21.2}}}]}